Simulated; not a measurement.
{"series": "Adsorption of single atoms on bare α-quartz SiO₂(0001), closed by siloxane bridges", "what_changes": "the element", "about": "These values are gathered from the members' own records, and the series may have further members that aren't given here. A pair of members is compared in the methods that have both. The methods disagree on it if two put it in opposite orders, each by more than any stated margin, and it's otherwise too close to tell if one is within that margin. Signs are counted likewise. A percentage is null where the mean size is within the margin. Agreement between methods doesn't show that they're right.", "quantities": [{"quantity": "adsorption energy, in eV", "methods_and_checks": ["Plane-wave PAW DFT, with one adsorbate in a periodic slab's cell. A learned potential proposed the poses, r²SCAN+rVV10 relaxed the best, and the other functionals took its lowest structure, which they relaxed again on metals and left as it was elsewhere, so another form may be lower in them. Each value is for the lowest structure found in which the adsorbate stays whole, counted from the clean slab and the free adsorbate, and is negative for binding. A member that reacted in every start, or in effect in its lowest structure, is missing. Reactions weren't searched for and no barrier was calculated, so a member with no remark on a lower product may be only metastable too. Members can also differ in their cell, as each one's coverage shows, and unlike surfaces in their slab's thickness and in how fully they're ended."], "members": [{"member": "H", "note": "0.7 per nm²; no bond to the surface; its class is unchecked against measurements", "r²SCAN+rVV10": -0.05, "rev-vdW-DF2": -0.06, "RPBE-D3": -0.04, "HSE06-D3": -0.04, "ωB97M-V": 0.02}, {"member": "N", "note": "0.7 per nm²; no bond to the surface; the search also met a lower product of a reaction, at -0.31 eV in r²SCAN+rVV10; its class is unchecked against measurements", "r²SCAN+rVV10": -0.07, "rev-vdW-DF2": -0.07, "RPBE-D3": -0.08, "HSE06-D3": -0.07, "ωB97M-V": -0.06}, {"member": "O", "note": "0.7 per nm²; no bond to the surface; its class is unchecked against measurements", "r²SCAN+rVV10": -0.11, "rev-vdW-DF2": -0.12, "RPBE-D3": -0.1, "HSE06-D3": -0.06, "ωB97M-V": -0.08}, {"member": "F", "note": "0.7 per nm²; F bonded to the surface's Si at 1.56 Å, with 1 Si–O bond of the slab opened; its class is unchecked against measurements", "r²SCAN+rVV10": -2.11, "rev-vdW-DF2": -2.29, "RPBE-D3": -2.14, "HSE06-D3": -1.83, "ωB97M-V": -1.92}, {"member": "Cl", "note": "0.7 per nm²; no bond to the surface; its class is unchecked against measurements", "r²SCAN+rVV10": -0.22, "rev-vdW-DF2": -0.24, "RPBE-D3": -0.21, "HSE06-D3": -0.19, "ωB97M-V": -0.1}], "agreement": {"margin": 0.05, "all methods": {"on_each_member's_sign": {"agree": 4, "disagree": 0, "too_close_to_tell": 1}, "on_each_pair's_order": {"agree": 5, "disagree": 0, "too_close_to_tell": 5}}, "rev-vdW-DF2 against r²SCAN+rVV10": {"on_each_member's_sign": {"agree": 4, "disagree": 0, "too_close_to_tell": 1}, "on_each_pair's_order": {"agree": 8, "disagree": 0, "too_close_to_tell": 2}, "mean_difference": -0.044, "mean_absolute_difference_as_percent_of_the_mean_size": 8.6, "mean_absolute_difference_in_changes_between_members_as_percent_of_their_mean_size": 8.7}, "RPBE-D3 against r²SCAN+rVV10": {"on_each_member's_sign": {"agree": 4, "disagree": 0, "too_close_to_tell": 1}, "on_each_pair's_order": {"agree": 8, "disagree": 0, "too_close_to_tell": 2}, "mean_difference": -0.002, "mean_absolute_difference_as_percent_of_the_mean_size": 2.7, "mean_absolute_difference_in_changes_between_members_as_percent_of_their_mean_size": 2.3}, "HSE06-D3 against r²SCAN+rVV10": {"on_each_member's_sign": {"agree": 4, "disagree": 0, "too_close_to_tell": 1}, "on_each_pair's_order": {"agree": 7, "disagree": 0, "too_close_to_tell": 3}, "mean_difference": 0.074, "mean_absolute_difference_as_percent_of_the_mean_size": 14.5, "mean_absolute_difference_in_changes_between_members_as_percent_of_their_mean_size": 14.1}, "ωB97M-V against r²SCAN+rVV10": {"on_each_member's_sign": {"agree": 4, "disagree": 0, "too_close_to_tell": 1}, "on_each_pair's_order": {"agree": 6, "disagree": 0, "too_close_to_tell": 4}, "mean_difference": 0.084, "mean_absolute_difference_as_percent_of_the_mean_size": 16.4, "mean_absolute_difference_in_changes_between_members_as_percent_of_their_mean_size": 10.5}}}]}